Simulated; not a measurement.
{"formula": "Ba4CeRh3O12", "space_group": "C2/m", "property": "orbital make-up of the electronic states", "method": {"name": "r²SCAN, with Löwdin's projections of the states", "program": "our DFT code", "known_error": "In our tests on 61 crystals, our DFT code and VASP agreed within 0.05 eV on a centre and 1 point on a share nine times in ten, but another choice of orbitals often changes a share by 10 to 60% of itself, and typically moves a centre by 0.1 eV, or by 0.3 for an early metal's d and 0.7 for a metal's p."}, "notes": ["Our DFT code projects the states on free atoms' orbitals, made orthogonal by Löwdin's method, and our own script averages over energy, so counts and shares are approximate.", "A shell's centre is the mean energy of the middle 80% of its filled states, over all its element's atoms, and its marks are the means around their 10% and 90% points. Its count includes its share of the bonds, so a formally empty shell has one too.", "What a shell has below the lowest energy that is counted, as in the 2s bands of N, O and F, is left out, so its count can be short.", "Energies are from the Fermi level, and states are counted down to −12 eV, or −17 for Ba 5p. A shell may have gaps between its marks, so its centre is a mean and needn't be a level. Weight in a distant band can pull a mark far out, and the centre too.", "Densities of states are of both spins, and are converged to about 5%, except beside narrow peaks and in dips. Those at the Fermi level are averaged over about 0.1 eV, so beside a steep edge they take in its tail.", "The rest of the states lies in shells that aren't named, such as most elements' outer s, or in no orbital, as between the atoms. Most metals' empty p shells aren't projected on, so their neighbours' counts and shares take in part of that weight.", "The empty d shell of Ba is projected on for the shares, and not for the counts.", "The d shells of Ba and Ce are wide enough to take in part of the neighbours' states, so their weight in the filled states and at the Fermi level can be too high.", "These states are calculated without spin–orbit coupling, which would split Ba 5p and Ce 4f.", "The remaining notes are on the crystal's structure and ground state.", "r²SCAN leaves the 4f electron of trivalent Ce at the Fermi level, which can make an insulator a metal. A partly filled 4f shell has several states in r²SCAN, and a calculation can end in one that is up to 0.1 eV per atom above the lowest.", "Without a U, r²SCAN can turn an insulating oxide or halide with moments into a metal.", "r²SCAN can give a metal moments that are too large, or that the real one lacks, and can choose the wrong order."], "caution": "The crystal's structure or ground state is in some doubt; see the notes after the results.", "values": {"filled_shells": {"Ba 5p": {"electrons_per_atom": 5.9, "centre_eV": -11.76, "lower_mark_eV": -12.0, "upper_mark_eV": -11.0}, "Ce 5d": {"electrons_per_atom": 1.7, "centre_eV": -3.63, "lower_mark_eV": -6.8, "upper_mark_eV": -1.4}, "Ce 4f": {"electrons_per_atom": 1.0, "centre_eV": -2.14, "lower_mark_eV": -4.0, "upper_mark_eV": -0.4}, "Rh 4d": {"electrons_per_atom": 7.0, "centre_eV": -3.65, "lower_mark_eV": -6.2, "upper_mark_eV": -0.4}, "O 2p": {"electrons_per_atom": 4.9, "centre_eV": -3.08, "lower_mark_eV": -5.5, "upper_mark_eV": -1.1}}, "states_at_the_fermi_level_per_eV_per_atom": 0.31, "mean_states_per_eV_per_atom_in_ranges_from_the_fermi_level": {"−1.5 to 0 eV": 0.53, "−0.3 to 0 eV": 0.63, "0 to 0.3 eV": 0.17, "0 to 1.5 eV": 0.1}, "shares_at_the_fermi_level_percent": {"O 2p": 47, "Rh 4d": 46, "Ba 5d": 3, "Ce 4f": 2, "the rest": 2}, "states_at_the_fermi_level_per_eV_per_atom_of_its_element": {"Ba 5d": 0.041, "Ce 5d": 0.014, "Ce 4f": 0.098, "Rh 4d": 0.97, "O 2p": 0.25}}, "structure": {"cell": {"a": 10.189, "b": 5.887, "c": 10.328, "beta": 109.79}, "sites": [["Ba", "4i", 0.1307, 0, 0.3922], ["Ba", "4i", 0.2817, 0, 0.8502], ["Ce", "2a", 0, 0, 0], ["Rh", "2d", 0, 0.5, 0.5], ["Rh", "4i", 0.4183, 0, 0.2462], ["O", "4i", 0.223, 0, 0.1253], ["O", "4i", 0.3822, 0, 0.6208], ["O", "8j", 0.0376, 0.2625, 0.8655], ["O", "8j", 0.1196, 0.2649, 0.6263]], "relaxed_in": "r²SCAN", "starting_structure": "a guess, made by putting other elements into another crystal's structure, and relaxing or resizing it with learned potentials"}, "ground_state": {"method": "r²SCAN", "program": "our DFT code", "energy_above_hull_meV_per_atom": 0, "magnetic_order": "ferromagnetic", "kind_of_order_is_decided_in_this_method": false}, "notes_on_the_results": {"notes": ["Within 1.5 eV of the Fermi level the density of states, per eV and atom and averaged over about 0.1 eV, is highest (0.74) at −0.20 eV. It stays above half of that from −1.08 to −0.03 eV. Unaveraged, it is under 0.002, as in a gap or a very light band, from about +0.63 to +1.63 eV.", "The remaining notes are on the crystal's structure and ground state.", "The magnetic order is undecided, since the lowest states are too close to rank with confidence.", "The ground state's Fermi level lies about 0.6 eV below a gap of about 1.1 eV, with 3 holes between them for every 20 atoms."]}, "run_times": {"this_property": ["Our DFT code, r²SCAN single point with density of states, 2 runs (20 atoms, 8×8×8 k-mesh, 14×14×14 k-mesh for the density of states, spin-polarised): 9.8 to 12 min each on 16 vCPUs (Intel Xeon).", "Of these, the runs added for the analysis of the shells (methods run: r²SCAN) used 3.3 vCPU-hours.", "Of these, the runs added for the analysis of the Fermi level (methods run: r²SCAN) used 2.6 vCPU-hours.", "A calculation may also rest on runs that weren't added for it."]}}